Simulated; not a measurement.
{"series": "Reactions of Si(OCH3)4 in the gas: exchange at Si–CH3O", "what_changes": "the other molecule", "about": "These values are gathered from the members' own records, and the series may have further members that aren't given here. A pair of members is compared in the methods that have both. The methods disagree on it if two put it in opposite orders, each by more than any stated margin, and it's otherwise too close to tell if one is within that margin. Signs are counted likewise. A percentage is null where the mean size is within the margin. Agreement between methods doesn't show that they're right.", "quantities": [{"quantity": "the reaction's enthalpy at 298 K, in kJ/mol", "methods_and_checks": ["Single points in def2-TZVPD in PySCF, on ωB97X-D3(BJ) structures (or in a few cases ωB97X-V's) that the learned potential OrbMol-v2 proposed, with harmonic thermal terms. Each is one reaction of free molecules in the gas, which was listed by rule, and the pair may react faster in another way. Against measurements on small molecules, ωB97M-V missed three of our five marks. Its reaction enthalpies are off by 7 kJ/mol on average (8%) in 27 cases with no transition metal, which passed, and by 20 (24%) in 14 with one, which missed. Its 16 rates of abstraction are off threefold on average, which passed. Its 12 other rates are off twentyfold, and their changes between like cases by 106%, which missed. The worst are its only two of transition metals: Ti(NMe2)4 with NH3 is ten million times too slow, for no known reason, and Fe(CO)4 with H2, which changes spin, 20,000 times too fast. Its 20 activation energies are off by 7 kJ/mol (42%), which missed. In that order CCSD(T), which lacks that Ti case, is off by 6%, 16%, elevenfold, eightfold and 21%. Four more cases have no calculated rate. Nearly all the rates are of silanes and germanes, and none is of Mo, W, Ru, Rh or Ir, nor of an exchange between centres, a silylation, an addition to an oxo or a transfer of O."], "members": [{"member": "Si(OCH3)4 + Al(CH3)3 → Si(CH3)(OCH3)3 + Al(CH3O)(CH3)2", "ωB97M-V": -29.2, "PW6B95-D3(BJ)": -30.1, "PBE0-D3(BJ)": -30.7, "r²SCAN-D4": -30.8}, {"member": "Si(OCH3)4 + AlCl3 → SiCl(OCH3)3 + Al(CH3O)Cl2", "note": "Its own record has doubts.", "ωB97M-V": 25.3, "PW6B95-D3(BJ)": 23.9, "PBE0-D3(BJ)": 23.8, "r²SCAN-D4": 24.5}, {"member": "Si(OCH3)4 + AlH3 → SiH(OCH3)3 + AlH2(CH3O)", "note": "Its own record has doubts.", "ωB97M-V": -14.4, "PW6B95-D3(BJ)": -18.2, "PBE0-D3(BJ)": -17.0, "r²SCAN-D4": -18.0}, {"member": "Si(OCH3)4 + BH3 → SiH(OCH3)3 + BH2OCH3", "note": "Its own record has doubts.", "ωB97M-V": -32.9, "PW6B95-D3(BJ)": -40.3, "PBE0-D3(BJ)": -39.9, "r²SCAN-D4": -35.4}, {"member": "Si(OCH3)4 + CH3CH2OH → Si(OCH2CH3)(OCH3)3 + CH3OH", "ωB97M-V": -1.6, "PW6B95-D3(BJ)": -2.1, "PBE0-D3(BJ)": -1.7, "r²SCAN-D4": -1.2}, {"member": "Si(OCH3)4 + CH3SH → Si(OCH3)3(SCH3) + CH3OH", "ωB97M-V": 58.3, "PW6B95-D3(BJ)": 55.2, "PBE0-D3(BJ)": 48.0, "r²SCAN-D4": 56.1}, {"member": "Si(OCH3)4 + GeH4 → SiH(OCH3)3 + GeH3OCH3", "ωB97M-V": 102.9, "PW6B95-D3(BJ)": 100.0, "PBE0-D3(BJ)": 99.5, "r²SCAN-D4": 102.8}, {"member": "Si(OCH3)4 + HBr → SiBr(OCH3)3 + CH3OH", "ωB97M-V": 17.4, "PW6B95-D3(BJ)": 13.6, "PBE0-D3(BJ)": 9.0, "r²SCAN-D4": 16.5}, {"member": "Si(OCH3)4 + HCOOH → Si(OCH3)3(OCHO) + CH3OH", "ωB97M-V": 14.8, "PW6B95-D3(BJ)": 14.1, "PBE0-D3(BJ)": 15.8, "r²SCAN-D4": 15.7}, {"member": "Si(OCH3)4 + HCl → SiCl(OCH3)3 + CH3OH", "ωB97M-V": 11.5, "PW6B95-D3(BJ)": 8.4, "PBE0-D3(BJ)": 4.9, "r²SCAN-D4": 10.0}, {"member": "Si(OCH3)4 + HI → SiI(OCH3)3 + CH3OH", "ωB97M-V": 32.5, "PW6B95-D3(BJ)": 26.6, "PBE0-D3(BJ)": 20.3, "r²SCAN-D4": 30.7}, {"member": "Si(OCH3)4 + N2H4 → Si(NHNH2)(OCH3)3 + CH3OH", "ωB97M-V": 49.5, "PW6B95-D3(BJ)": 49.7, "PBE0-D3(BJ)": 45.8, "r²SCAN-D4": 50.1}, {"member": "Si(OCH3)4 + PH3 → CH3OSi(OCH3)(PH2)OCH3 + CH3OH", "ωB97M-V": 107.9, "PW6B95-D3(BJ)": 102.2, "PBE0-D3(BJ)": 91.9, "r²SCAN-D4": 103.7}, {"member": "Si(OCH3)4 + Si2H6 → CH3OSi(OCH3)(SiH3)OCH3 + SiH3OCH3", "ωB97M-V": 46.8, "PW6B95-D3(BJ)": 45.6, "PBE0-D3(BJ)": 46.4, "r²SCAN-D4": 48.6}, {"member": "Si(OCH3)4 + Si2H6 → SiH(OCH3)3 + CH3OSiH2SiH3", "ωB97M-V": 43.0, "PW6B95-D3(BJ)": 41.4, "PBE0-D3(BJ)": 42.2, "r²SCAN-D4": 44.5}, {"member": "Si(OCH3)4 + SiH2Cl2 → SiCl(OCH3)3 + SiH2ClOCH3", "note": "Its own record has doubts.", "ωB97M-V": -4.8, "PW6B95-D3(BJ)": -5.2, "PBE0-D3(BJ)": -4.9, "r²SCAN-D4": -5.0}, {"member": "Si(OCH3)4 + SiH3N(CH3)2 → Si(N(CH3)2)(OCH3)3 + SiH3OCH3", "ωB97M-V": 5.0, "PW6B95-D3(BJ)": 5.1, "PBE0-D3(BJ)": 5.9, "r²SCAN-D4": 6.2}, {"member": "Si(OCH3)4 + SiH4 → CH3OSi(OCH3)(SiH3)OCH3 + CH3OH", "ωB97M-V": 140.9, "PW6B95-D3(BJ)": 131.3, "PBE0-D3(BJ)": 119.4, "r²SCAN-D4": 134.3}, {"member": "Si(OCH3)4 + Zn(C2H5)2 → Si(CH2CH3)(OCH3)3 + Zn(C2H5)(CH3O)", "ωB97M-V": 47.9, "PW6B95-D3(BJ)": 47.0, "PBE0-D3(BJ)": 43.4, "r²SCAN-D4": 44.5}], "agreement": {"margin": 4.0, "all methods": {"on_each_member's_sign": {"agree": 18, "disagree": 0, "too_close_to_tell": 1}, "on_each_pair's_order": {"agree": 155, "disagree": 1, "too_close_to_tell": 15}}, "PW6B95-D3(BJ) against ωB97M-V": {"on_each_member's_sign": {"agree": 18, "disagree": 0, "too_close_to_tell": 1}, "on_each_pair's_order": {"agree": 160, "disagree": 0, "too_close_to_tell": 11}, "mean_difference": -2.77, "mean_absolute_difference_as_percent_of_the_mean_size": 6.8, "mean_absolute_difference_in_changes_between_members_as_percent_of_their_mean_size": 5.8}, "PBE0-D3(BJ) against ωB97M-V": {"on_each_member's_sign": {"agree": 18, "disagree": 0, "too_close_to_tell": 1}, "on_each_pair's_order": {"agree": 155, "disagree": 1, "too_close_to_tell": 15}, "mean_difference": -5.19, "mean_absolute_difference_as_percent_of_the_mean_size": 13.0, "mean_absolute_difference_in_changes_between_members_as_percent_of_their_mean_size": 12.8}, "r²SCAN-D4 against ωB97M-V": {"on_each_member's_sign": {"agree": 18, "disagree": 0, "too_close_to_tell": 1}, "on_each_pair's_order": {"agree": 160, "disagree": 0, "too_close_to_tell": 11}, "mean_difference": -1.21, "mean_absolute_difference_as_percent_of_the_mean_size": 4.6, "mean_absolute_difference_in_changes_between_members_as_percent_of_their_mean_size": 4.8}}}, {"quantity": "the enthalpy of the fastest path's highest saddle over the free reactants at 298 K, in kJ/mol", "methods_and_checks": ["Single points in def2-TZVPD in PySCF, on ωB97X-D3(BJ) structures (or in a few cases ωB97X-V's) that the learned potential OrbMol-v2 proposed, with harmonic thermal terms. Each is one reaction of free molecules in the gas, which was listed by rule, and the pair may react faster in another way. Against measurements on small molecules, ωB97M-V missed three of our five marks. Its reaction enthalpies are off by 7 kJ/mol on average (8%) in 27 cases with no transition metal, which passed, and by 20 (24%) in 14 with one, which missed. Its 16 rates of abstraction are off threefold on average, which passed. Its 12 other rates are off twentyfold, and their changes between like cases by 106%, which missed. The worst are its only two of transition metals: Ti(NMe2)4 with NH3 is ten million times too slow, for no known reason, and Fe(CO)4 with H2, which changes spin, 20,000 times too fast. Its 20 activation energies are off by 7 kJ/mol (42%), which missed. In that order CCSD(T), which lacks that Ti case, is off by 6%, 16%, elevenfold, eightfold and 21%. Four more cases have no calculated rate. Nearly all the rates are of silanes and germanes, and none is of Mo, W, Ru, Rh or Ir, nor of an exchange between centres, a silylation, an addition to an oxo or a transfer of O."], "members": [{"member": "Si(OCH3)4 + Al(CH3)3 → Si(CH3)(OCH3)3 + Al(CH3O)(CH3)2", "ωB97M-V": 19.4, "PW6B95-D3(BJ)": 13.9, "PBE0-D3(BJ)": 18.7, "r²SCAN-D4": 14.7}, {"member": "Si(OCH3)4 + AlH3 → SiH(OCH3)3 + AlH2(CH3O)", "note": "Its own record has doubts.", "ωB97M-V": -29.0, "PW6B95-D3(BJ)": -37.0, "PBE0-D3(BJ)": -33.4, "r²SCAN-D4": -38.5}, {"member": "Si(OCH3)4 + BH3 → SiH(OCH3)3 + BH2OCH3", "note": "Its own record has doubts.", "ωB97M-V": 6.5, "PW6B95-D3(BJ)": -5.3, "PBE0-D3(BJ)": -6.5, "r²SCAN-D4": -5.1}, {"member": "Si(OCH3)4 + CH3CH2OH → Si(OCH2CH3)(OCH3)3 + CH3OH", "ωB97M-V": 77.8, "PW6B95-D3(BJ)": 78.9, "PBE0-D3(BJ)": 76.7, "r²SCAN-D4": 70.6}, {"member": "Si(OCH3)4 + CH3SH → Si(OCH3)3(SCH3) + CH3OH", "ωB97M-V": 127.9, "PW6B95-D3(BJ)": 122.6, "PBE0-D3(BJ)": 114.1, "r²SCAN-D4": 114.4}, {"member": "Si(OCH3)4 + GeH4 → SiH(OCH3)3 + GeH3OCH3", "ωB97M-V": 154.7, "PW6B95-D3(BJ)": 146.0, "PBE0-D3(BJ)": 145.0, "r²SCAN-D4": 148.1}, {"member": "Si(OCH3)4 + HBr → SiBr(OCH3)3 + CH3OH", "ωB97M-V": 65.8, "PW6B95-D3(BJ)": 62.4, "PBE0-D3(BJ)": 60.6, "r²SCAN-D4": 63.7}, {"member": "Si(OCH3)4 + HCOOH → Si(OCH3)3(OCHO) + CH3OH", "ωB97M-V": 29.5, "PW6B95-D3(BJ)": 30.1, "PBE0-D3(BJ)": 29.6, "r²SCAN-D4": 23.4}, {"member": "Si(OCH3)4 + HI → SiI(OCH3)3 + CH3OH", "ωB97M-V": 76.1, "PW6B95-D3(BJ)": 70.4, "PBE0-D3(BJ)": 66.8, "r²SCAN-D4": 72.8}, {"member": "Si(OCH3)4 + N2H4 → Si(NHNH2)(OCH3)3 + CH3OH", "ωB97M-V": 103.7, "PW6B95-D3(BJ)": 104.3, "PBE0-D3(BJ)": 95.2, "r²SCAN-D4": 91.8}, {"member": "Si(OCH3)4 + PH3 → CH3OSi(OCH3)(PH2)OCH3 + CH3OH", "ωB97M-V": 207.6, "PW6B95-D3(BJ)": 202.1, "PBE0-D3(BJ)": 191.3, "r²SCAN-D4": 195.7}, {"member": "Si(OCH3)4 + Si2H6 → CH3OSi(OCH3)(SiH3)OCH3 + SiH3OCH3", "ωB97M-V": 175.0, "PW6B95-D3(BJ)": 164.3, "PBE0-D3(BJ)": 169.6, "r²SCAN-D4": 173.8}, {"member": "Si(OCH3)4 + Si2H6 → SiH(OCH3)3 + CH3OSiH2SiH3", "ωB97M-V": 106.4, "PW6B95-D3(BJ)": 97.1, "PBE0-D3(BJ)": 99.7, "r²SCAN-D4": 102.9}, {"member": "Si(OCH3)4 + SiH2Cl2 → SiCl(OCH3)3 + SiH2ClOCH3", "note": "Its own record has doubts.", "ωB97M-V": 79.3, "PW6B95-D3(BJ)": 77.6, "PBE0-D3(BJ)": 83.9, "r²SCAN-D4": 84.1}, {"member": "Si(OCH3)4 + SiH3N(CH3)2 → Si(N(CH3)2)(OCH3)3 + SiH3OCH3", "ωB97M-V": 32.9, "PW6B95-D3(BJ)": 32.7, "PBE0-D3(BJ)": 37.7, "r²SCAN-D4": 38.3}, {"member": "Si(OCH3)4 + SiH4 → CH3OSi(OCH3)(SiH3)OCH3 + CH3OH", "ωB97M-V": 254.5, "PW6B95-D3(BJ)": 247.5, "PBE0-D3(BJ)": 233.8, "r²SCAN-D4": 240.2}, {"member": "Si(OCH3)4 + Zn(C2H5)2 → Si(CH2CH3)(OCH3)3 + Zn(C2H5)(CH3O)", "ωB97M-V": 67.5, "PW6B95-D3(BJ)": 61.7, "PBE0-D3(BJ)": 70.4, "r²SCAN-D4": 65.5}], "agreement": {"margin": 4.0, "all methods": {"on_each_member's_sign": {"agree": 16, "disagree": 1}, "on_each_pair's_order": {"agree": 129, "disagree": 1, "too_close_to_tell": 6}}, "PW6B95-D3(BJ) against ωB97M-V": {"on_each_member's_sign": {"agree": 16, "disagree": 1}, "on_each_pair's_order": {"agree": 130, "disagree": 0, "too_close_to_tell": 6}, "mean_difference": -5.08, "mean_absolute_difference_as_percent_of_the_mean_size": 5.6, "mean_absolute_difference_in_changes_between_members_as_percent_of_their_mean_size": 5.5}, "PBE0-D3(BJ) against ωB97M-V": {"on_each_member's_sign": {"agree": 16, "disagree": 1}, "on_each_pair's_order": {"agree": 129, "disagree": 0, "too_close_to_tell": 7}, "mean_difference": -6.02, "mean_absolute_difference_as_percent_of_the_mean_size": 7.9, "mean_absolute_difference_in_changes_between_members_as_percent_of_their_mean_size": 10.1}, "r²SCAN-D4 against ωB97M-V": {"on_each_member's_sign": {"agree": 16, "disagree": 1}, "on_each_pair's_order": {"agree": 130, "disagree": 0, "too_close_to_tell": 6}, "mean_difference": -5.84, "mean_absolute_difference_as_percent_of_the_mean_size": 7.4, "mean_absolute_difference_in_changes_between_members_as_percent_of_their_mean_size": 8.0}}}]}